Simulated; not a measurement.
{"material": "Pbca HfO₂(001) on P6₃mc ZnO(10-10)", "family": "junctions of semiconductors and insulators", "design": {"substrate": "ZnO", "film": "HfO2 Pbca", "fit": 1}, "method": "One abrupt interface between two stoichiometric slabs in vacuum, at 0 K, with the film strained to the substrate. Each crystal was relaxed beforehand in r²SCAN+rVV10 in VASP. The learned potential PET-MAD ranked its faces and endings, and with D3 chose the arrangement, and but for a ferromagnet set the film's thinning and inner displacements and each slab's far face, which DFT holds as they are. r²SCAN+rVV10 in our DFT code (PAW, 480 eV, dipole correction) relaxed up to 6 Å on each side of the interface, and the same atoms of each slab alone, for up to three pairs of endings. The values are those of the pair with the highest work of separation less what its two cuts cost in the potential. Band edges are those of the unstrained bulk crystals in HSE06, plus any spin–orbit shift from r²SCAN in VASP, lined up by the atoms' potentials in each slab's middle, and followed to the interface along any field there.", "check_against_measurements": {"summary": "The valence offsets were compared with published measurements on 103 pairs, whatever face was measured, and the conduction offsets on 40, many of them derived from measured gaps. They were 0.91 and 0.93 eV off (root mean square). Half of the valence offsets were within 0.38 eV, but 19 missed by over 1 eV, and the worst by 3.9 eV. Sorted afterwards, those with a face that is said to be made neutral by a partly filled plane, or with a warning of a field, did no better than predicting no change, and those with a gap of over 6 eV were about 1.2 eV off. The work and the dipole are unchecked. About a fifth of the library was added after this comparison: most of its magnets, ordered alloys and semimetals, every crystal of over 24 atoms, and those with Pr, Nd or a noble gas.", "properties": {"valence offset": {"bar": "missed, with a mean error in a change of 0.92 eV, against a bar of 0.35 and 1.76 for predicting no change", "least_change_taken_as_resolved": "0.95 eV"}, "conduction offset": {"bar": "missed, with a mean error in a change of 0.70 eV, against a bar of 0.35 and 1.42 for predicting no change", "least_change_taken_as_resolved": "0.95 eV"}}}, "known_limit": "An outer plane is only partly filled on HfO₂(001) (which keeps O₂ of a plane of O₄). Such a face's bare levels may be far from a real surface's, and so may the line-up where the crystals hardly bond. The comparison with measurements didn't count these among its partly filled polar planes.", "warnings": ["Nothing tests whether the two crystals would react, or whether this interface could be grown. Other faces, endings or oxygen contents can give very different values."], "substrate": {"formula": "ZnO", "space_group": "P6_3mc", "lattice_lengths_A": [3.232, 3.232, 5.202], "face": "(10-10)", "cells_in_the_ending": 1, "outer_planes_before_relaxing": "ZnO, ZnO at 0.9 Å, ZnO at 2.8 Å", "hse06_gap_eV": 2.52, "spin_orbit_coupling_included": true, "bare_ionisation_energy_eV": 7.07, "bare_electron_affinity_eV": 4.55}, "film": {"formula": "HfO2", "space_group": "Pbca", "lattice_lengths_A": [5.037, 9.968, 5.214], "face": "(001)", "cells_in_the_ending": 1, "outer_planes_before_relaxing": "O₂, O₂ at 0.6 Å, Hf₂ at 1.1 Å, Hf₂ at 1.4 Å", "hse06_gap_eV": 6.01, "spin_orbit_coupling_included": true, "bare_ionisation_energy_eV": 9.18, "bare_electron_affinity_eV": 3.17}, "fit": "1 cell of HfO₂(001) on 3 of ZnO(10-10), with [100] along [0001], in 50.4 Å² and 180 atoms; the film is strained by +3.3% and −2.7% in the plane and +0.2% along its normal", "values": {"valence_offset_eV": -1.7, "conduction_offset_eV": 1.79, "work_of_separation_J_per_m2": 1.67, "shortest_distance_across_A": 1.95, "interface_dipole_eV": 0.41, "alignment": "straddling (type I), with the lower conduction edge in ZnO and the higher valence edge in ZnO"}, "standard_errors": {}, "definitions": {"valence_offset_eV": "The film's valence edge less the substrate's.", "conduction_offset_eV": "The film's conduction edge less the substrate's.", "work_of_separation_J_per_m2": "The energy to part the interface into two relaxed slabs, with the film still strained.", "shortest_distance_across_A": "The shortest distance between an atom of the substrate and one of the film.", "interface_dipole_eV": "How far joining raises the film's levels against the substrate's, from where a common vacuum level puts them."}, "search": ["the learned potential PET-MAD, with D3's dispersion, relaxed 32 placings, and has a work of separation of 1.63 J/m² for this one", "ZnO ends, before relaxing and in one cell of its face, in ZnO, ZnO at 0.9 Å, ZnO at 2.8 Å", "HfO₂ ends, before relaxing and in one cell of its face, in O₂, O₂ at 0.6 Å, Hf₂ at 1.1 Å, Hf₂ at 1.4 Å"], "other_endings": [], "bonding": "shortest distance across 1.95 Å (O–Zn, the film's atom first); contacts within 1.17 times their covalent radii and 0.7 Å of both atoms' shortest: O–Zn 5.9 per nm² at 1.95–2.09 Å, Hf–O 4.0 per nm² at 2.11–2.15 Å", "structure": {"cell_A": [[0.0, 5.202, 0.0], [-9.696, 0.0, 0.0], [0.0, 0.0, 53.76]], "symbols": "Zn O Zn O Zn O Zn O Zn O Zn O Zn O Zn O Zn O Zn O Zn O Zn O Zn O Zn O Zn O Zn O Zn O Zn O Zn O Zn O Zn O Zn O Zn O Zn O Zn O Zn O Zn O Zn O Zn O Zn O Zn O Zn O Zn O Zn O Zn O Zn O Zn O Zn O Zn O Zn O Zn O Zn O Zn O Zn O Zn O Zn O Zn O Zn O O O O O Hf Hf Hf Hf O O O O O O O O Hf Hf Hf Hf O O O O O O O O Hf Hf Hf Hf O O O O O O O O Hf Hf Hf Hf O O O O O O O O Hf Hf Hf Hf O O O O O O O O Hf Hf Hf Hf O O O O O O O O Hf Hf Hf Hf O O O O", "substrate_atoms": 96, "positions_from_the_learned_potential_A": [[-4.86, 5.03, 7.35], [-4.85, 3.22, 7.02], [-3.23, 2.61, 7.82], [-3.24, 0.64, 7.95], [-3.23, 5.19, 9.85], [-3.23, 3.23, 9.78], [-4.85, 2.62, 10.7], [-4.85, 0.64, 10.73], [-4.85, 0.0, 12.58], [-4.85, 3.23, 12.58], [-3.23, 2.6, 13.52], [-3.23, 0.63, 13.52], [-3.23, 0.0, 15.38], [-3.23, 3.23, 15.38], [-4.85, 2.6, 16.32], [-4.85, 0.63, 16.32], [-4.85, 0.0, 18.18], [-4.85, 3.23, 18.18], [-3.23, 2.6, 19.12], [-3.23, 0.63, 19.12], [-3.23, 0.0, 20.98], [-3.23, 3.23, 20.98], [-4.85, 2.6, 21.91], [-4.85, 0.63, 21.91], [-4.91, 0.02, 23.8], [-4.88, 3.24, 23.77], [-6.48, 2.64, 24.77], [-6.46, 0.65, 24.85], [-3.23, 5.19, 26.54], [-3.16, 3.22, 26.48], [-4.78, 2.77, 27.41], [-4.77, 0.83, 27.68], [-1.62, 5.03, 7.35], [-1.62, 3.22, 7.02], [-0.0, 2.61, 7.82], [-0.01, 0.64, 7.95], [-0.0, 5.19, 9.85], [-0.0, 3.23, 9.78], [-1.62, 2.62, 10.7], [-1.62, 0.64, 10.73], [-1.62, 0.0, 12.58], [-1.62, 3.23, 12.58], [-0.0, 2.6, 13.52], [-0.0, 0.63, 13.52], [-0.0, 0.0, 15.38], [-0.0, 3.23, 15.38], [-1.62, 2.6, 16.32], [-1.62, 0.63, 16.32], [-1.62, 0.0, 18.18], [-1.62, 3.23, 18.18], [-0.0, 2.6, 19.12], [-0.0, 0.63, 19.12], [-0.0, 0.0, 20.98], [-0.0, 3.23, 20.98], [-1.62, 2.6, 21.91], [-1.62, 0.63, 21.91], [-1.62, 0.02, 23.79], [-1.62, 3.25, 23.74], [-3.24, 2.61, 24.64], [-3.26, 0.63, 24.69], [-9.69, 0.01, 26.51], [-0.02, 3.26, 26.44], [-1.59, 2.34, 27.34], [-1.62, 0.41, 27.42], [-8.09, 5.03, 7.35], [-8.08, 3.22, 7.02], [-6.47, 2.61, 7.82], [-6.47, 0.64, 7.95], [-6.47, 5.19, 9.85], [-6.47, 3.23, 9.78], [-8.08, 2.62, 10.7], [-8.08, 0.64, 10.73], [-8.08, 0.0, 12.58], [-8.08, 3.23, 12.58], [-6.46, 2.6, 13.52], [-6.46, 0.63, 13.52], [-6.46, 0.0, 15.38], [-6.46, 3.23, 15.38], [-8.08, 2.6, 16.32], [-8.08, 0.63, 16.32], [-8.08, 0.0, 18.18], [-8.08, 3.23, 18.18], [-6.46, 2.6, 19.12], [-6.46, 0.63, 19.12], [-6.46, 0.0, 20.98], [-6.46, 3.23, 20.98], [-8.08, 2.6, 21.91], [-8.08, 0.63, 21.91], [-8.02, 0.03, 23.81], [-8.04, 3.26, 23.75], [-9.67, 2.62, 24.62], [-9.67, 0.65, 24.66], [-6.45, 0.1, 26.81], [-6.5, 3.32, 26.6], [-8.19, 2.79, 27.54], [-8.14, 0.78, 27.64], [-0.33, 1.89, 46.74], [-5.18, 4.31, 46.74], [-7.24, 1.49, 46.44], [-2.39, 4.71, 46.44], [-1.47, 3.11, 45.71], [-6.31, 3.1, 45.71], [-8.83, 0.79, 45.53], [-3.98, 0.21, 45.53], [-3.15, 2.2, 45.17], [-7.99, 4.0, 45.17], [-0.53, 1.86, 44.24], [-5.38, 4.34, 44.24], [-0.5, 4.48, 44.36], [-5.35, 1.73, 44.35], [-3.04, 4.86, 43.76], [-7.89, 1.34, 43.75], [-8.91, 3.17, 43.25], [-4.06, 3.03, 43.25], [-1.41, 0.54, 42.86], [-6.26, 0.46, 42.86], [-7.2, 3.79, 42.38], [-2.35, 2.42, 42.38], [-0.09, 4.44, 41.82], [-4.93, 1.76, 41.82], [-0.04, 1.85, 41.65], [-4.89, 4.35, 41.65], [-7.19, 1.12, 41.07], [-2.34, 5.09, 41.07], [-1.42, 3.14, 40.62], [-6.27, 3.06, 40.62], [-8.91, 0.46, 40.23], [-4.06, 0.53, 40.23], [-3.14, 2.47, 39.77], [-7.99, 3.71, 39.78], [-0.56, 1.78, 39.19], [-5.41, 4.4, 39.19], [-0.56, 4.38, 39.05], [-5.41, 1.8, 39.05], [-3.14, 5.08, 38.46], [-7.99, 1.11, 38.46], [-8.91, 3.06, 38.0], [-4.06, 3.13, 38.0], [-1.42, 0.54, 37.62], [-6.27, 0.46, 37.62], [-7.19, 3.72, 37.16], [-2.33, 2.49, 37.17], [-0.07, 4.41, 36.58], [-4.92, 1.79, 36.58], [-0.07, 1.81, 36.43], [-4.92, 4.39, 36.43], [-7.19, 1.12, 35.85], [-2.34, 5.09, 35.85], [-1.42, 3.14, 35.39], [-6.27, 3.06, 35.39], [-8.91, 0.46, 35.01], [-4.06, 0.53, 35.01], [-3.14, 2.47, 34.55], [-7.99, 3.71, 34.55], [-0.57, 1.75, 33.97], [-5.43, 4.45, 33.97], [-0.55, 4.36, 33.78], [-5.39, 1.84, 33.79], [-3.12, 5.02, 33.24], [-7.97, 1.16, 33.23], [-8.93, 3.04, 32.77], [-4.06, 3.15, 32.77], [-1.39, 0.45, 32.35], [-6.25, 0.51, 32.4], [-7.24, 3.84, 31.97], [-2.38, 2.33, 31.98], [-0.08, 4.37, 31.23], [-4.94, 1.81, 31.23], [-0.06, 1.73, 31.32], [-4.95, 4.46, 31.33], [-7.16, 1.22, 30.45], [-2.38, 4.89, 30.49], [-1.48, 2.97, 30.26], [-6.33, 3.2, 30.26], [-8.83, 0.54, 29.64], [-4.06, 0.47, 29.7], [-2.96, 2.13, 29.26], [-7.9, 3.89, 29.23], [-0.24, 2.16, 28.93], [-5.0, 3.91, 28.98]], "relaxed_positions_A": [[-4.86, 5.03, 7.35], [-4.85, 3.22, 7.02], [-3.23, 2.61, 7.82], [-3.24, 0.64, 7.95], [-3.23, 5.19, 9.85], [-3.23, 3.23, 9.78], [-4.85, 2.62, 10.7], [-4.85, 0.64, 10.73], [-4.85, 0.0, 12.58], [-4.85, 3.23, 12.58], [-3.23, 2.6, 13.52], [-3.23, 0.63, 13.52], [-3.23, 0.0, 15.38], [-3.23, 3.23, 15.38], [-4.85, 2.6, 16.32], [-4.85, 0.63, 16.32], [-4.85, 0.0, 18.18], [-4.85, 3.23, 18.18], [-3.23, 2.6, 19.12], [-3.23, 0.63, 19.12], [-3.23, 0.0, 20.98], [-3.23, 3.23, 20.98], [-4.85, 2.6, 21.91], [-4.85, 0.63, 21.91], [-4.9, 0.02, 23.8], [-4.88, 3.24, 23.78], [-6.48, 2.63, 24.77], [-6.46, 0.65, 24.86], [-3.23, 5.18, 26.54], [-3.16, 3.21, 26.49], [-4.78, 2.76, 27.42], [-4.77, 0.82, 27.69], [-1.62, 5.03, 7.35], [-1.62, 3.22, 7.02], [-0.0, 2.61, 7.82], [-0.01, 0.64, 7.95], [-0.0, 5.19, 9.85], [-0.0, 3.23, 9.78], [-1.62, 2.62, 10.7], [-1.62, 0.64, 10.73], [-1.62, 0.0, 12.58], [-1.62, 3.23, 12.58], [0.0, 2.6, 13.52], [0.0, 0.63, 13.52], [0.0, 0.0, 15.38], [0.0, 3.23, 15.38], [-1.62, 2.6, 16.32], [-1.62, 0.63, 16.32], [-1.62, 0.0, 18.18], [-1.62, 3.23, 18.18], [0.0, 2.6, 19.12], [0.0, 0.63, 19.12], [0.0, 0.0, 20.98], [0.0, 3.23, 20.98], [-1.62, 2.6, 21.91], [-1.62, 0.63, 21.91], [-1.62, 0.01, 23.78], [-1.62, 3.24, 23.75], [-3.24, 2.6, 24.63], [-3.26, 0.63, 24.69], [-9.7, -0.0, 26.5], [-0.02, 3.25, 26.44], [-1.59, 2.33, 27.33], [-1.61, 0.39, 27.45], [-8.09, 5.03, 7.35], [-8.08, 3.22, 7.02], [-6.47, 2.61, 7.82], [-6.47, 0.64, 7.95], [-6.47, 5.19, 9.85], [-6.47, 3.23, 9.78], [-8.08, 2.62, 10.7], [-8.08, 0.64, 10.73], [-8.08, 0.0, 12.58], [-8.08, 3.23, 12.58], [-6.46, 2.6, 13.52], [-6.46, 0.63, 13.52], [-6.46, 0.0, 15.38], [-6.46, 3.23, 15.38], [-8.08, 2.6, 16.32], [-8.08, 0.63, 16.32], [-8.08, 0.0, 18.18], [-8.08, 3.23, 18.18], [-6.46, 2.6, 19.12], [-6.46, 0.63, 19.12], [-6.46, 0.0, 20.98], [-6.46, 3.23, 20.98], [-8.08, 2.6, 21.91], [-8.08, 0.63, 21.91], [-8.02, 0.03, 23.8], [-8.04, 3.26, 23.75], [-9.67, 2.62, 24.61], [-9.67, 0.65, 24.66], [-6.45, 0.09, 26.81], [-6.51, 3.31, 26.6], [-8.2, 2.8, 27.54], [-8.14, 0.77, 27.65], [-0.33, 1.89, 46.73], [-5.18, 4.31, 46.73], [-7.24, 1.49, 46.44], [-2.39, 4.71, 46.44], [-1.47, 3.1, 45.71], [-6.32, 3.09, 45.71], [-8.83, 0.78, 45.52], [-3.98, 0.21, 45.53], [-3.15, 2.2, 45.17], [-7.99, 4.0, 45.16], [-0.53, 1.86, 44.24], [-5.38, 4.34, 44.24], [-0.5, 4.48, 44.35], [-5.35, 1.73, 44.35], [-3.04, 4.86, 43.75], [-7.89, 1.34, 43.75], [-8.91, 3.17, 43.25], [-4.07, 3.03, 43.25], [-1.42, 0.54, 42.86], [-6.26, 0.46, 42.86], [-7.2, 3.78, 42.38], [-2.36, 2.42, 42.38], [-0.09, 4.44, 41.82], [-4.94, 1.75, 41.82], [-0.04, 1.85, 41.64], [-4.89, 4.34, 41.64], [-7.19, 1.12, 41.07], [-2.34, 5.09, 41.07], [-1.42, 3.14, 40.61], [-6.27, 3.06, 40.61], [-8.91, 0.46, 40.23], [-4.06, 0.53, 40.23], [-3.14, 2.47, 39.77], [-8.0, 3.71, 39.78], [-0.56, 1.78, 39.19], [-5.41, 4.4, 39.19], [-0.56, 4.38, 39.04], [-5.41, 1.8, 39.04], [-3.14, 5.08, 38.46], [-7.99, 1.11, 38.45], [-8.91, 3.06, 38.0], [-4.06, 3.13, 38.0], [-1.42, 0.54, 37.62], [-6.27, 0.46, 37.62], [-7.19, 3.72, 37.16], [-2.34, 2.49, 37.16], [-0.07, 4.41, 36.58], [-4.92, 1.79, 36.58], [-0.07, 1.81, 36.43], [-4.92, 4.39, 36.43], [-7.19, 1.12, 35.85], [-2.34, 5.09, 35.85], [-1.42, 3.14, 35.39], [-6.27, 3.06, 35.39], [-8.91, 0.46, 35.01], [-4.06, 0.53, 35.01], [-3.14, 2.47, 34.55], [-8.0, 3.71, 34.55], [-0.58, 1.74, 33.98], [-5.44, 4.45, 33.98], [-0.56, 4.36, 33.79], [-5.4, 1.84, 33.79], [-3.13, 5.04, 33.24], [-7.98, 1.14, 33.23], [-8.94, 3.04, 32.76], [-4.06, 3.15, 32.76], [-1.4, 0.45, 32.36], [-6.25, 0.51, 32.4], [-7.24, 3.82, 31.98], [-2.38, 2.34, 31.99], [-0.08, 4.37, 31.25], [-4.93, 1.81, 31.25], [-0.07, 1.72, 31.31], [-4.96, 4.46, 31.33], [-7.16, 1.21, 30.45], [-2.38, 4.89, 30.5], [-1.49, 2.98, 30.26], [-6.34, 3.19, 30.26], [-8.82, 0.54, 29.63], [-4.06, 0.47, 29.7], [-2.97, 2.12, 29.28], [-7.91, 3.89, 29.25], [-0.25, 2.16, 28.92], [-5.0, 3.9, 28.99]], "largest_force_eV_per_A": 0.012}, "run_times": ["structure search with the learned potential PET-MAD and D3 (180 atoms): 325 s on 16 vCPUs (AMD EPYC).", "r²SCAN+rVV10 potentials and edges of a bulk crystal in our DFT code, 2 runs (4 to 24 atoms): 4 to 12 s each on 16 vCPUs (AMD EPYC, Intel Xeon).", "HSE06 band edges of a bulk crystal in our DFT code (4 atoms): 13 s on 16 vCPUs (Intel Xeon).", "HSE06 band edges of a bulk crystal in our DFT code (24 atoms): 25 s on 60 vCPUs (AMD EPYC).", "r²SCAN+rVV10 relaxation of a slab in our DFT code, 3 runs (84 to 180 atoms): 33 to 676 s each on 16 vCPUs (AMD EPYC).", "r²SCAN+rVV10 single point of a slab in our DFT code, 3 runs (84 to 180 atoms): 38 to 153 s each on 16 vCPUs (AMD EPYC)."]}